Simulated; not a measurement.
{"formula": "K3CoH6", "space_group": "Pnma", "property": "Bader charges", "method": {"name": "r²SCAN, with Bader's analysis of the density", "program": "our DFT code", "known_error": "In our tests on over 100 crystals, our DFT code's and VASP's mean charges of an element differed by 0.01 e in the median, and by about 0.3 e at most, in perchlorates, where our DFT code's match a calculation with all the electrons."}, "notes": ["A Bader charge is not an oxidation state: in a salt it's usually smaller, and in an alloy it also counts how the atoms share the space.", "Our own script averages the atoms' charges, and gives any maximum of the density on a bond between two like atoms of a non-metal or metalloid to those atoms.", "The remaining notes are on the crystal's structure and ground state.", "The gap in r²SCAN is typically 20 to 30% too narrow, by our tests."], "structure": {"cell": {"a": 10.052, "b": 5.664, "c": 10.552}, "sites": [["K", "4c", 0.0505, 0.25, 0.1244], ["K", "4c", 0.2104, 0.25, 0.7504], ["K", "4c", 0.395, 0.25, 0.0375], ["Co", "4c", 0.2217, 0.25, 0.4005], ["H", "4c", 0.1407, 0.25, 0.5236], ["H", "4c", 0.3004, 0.25, 0.2721], ["H", "8d", 0.1243, 0.06, 0.3477], ["H", "8d", 0.1851, 0.5515, 0.9561]], "relaxed_in": "r²SCAN", "starting_structure": "a guess, made by putting other elements into another crystal's structure, and relaxing or resizing it with learned potentials"}, "values": {"mean_charges_e": {"K": 0.8, "Co": 0.48, "H": -0.48}, "mean_basin_volumes_Å3": {"K": 22.1, "Co": 11.8, "H": 11.3}}, "ground_state": {"method": "r²SCAN", "program": "our DFT code", "energy_above_hull_meV_per_atom": 0, "magnetic_order": "none"}, "notes_on_the_results": {"notes": ["The basins leave out 3% of the cell, where the density is under 0.001 electrons per bohr³."]}, "run_times": {"this_property": ["Our DFT code, r²SCAN single point with Bader charges (40 atoms, 72 k-points): 11 s on 16 vCPUs (AMD EPYC)."]}}